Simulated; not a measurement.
{"formula": "La3Ir2Si2", "space_group": "Cmcm", "property": "plasma frequency and Fermi velocity", "method": {"name": "r²SCAN", "program": "The DFT code and BoltzTraP2 26.3.1", "known_error": "In our tests on 28 metals, its plasma frequencies missed the measured ones by 13% in the median and were mostly too high, most of all in the magnets Fe and FeSn, at 1.7 and 2.6 times the measured."}, "notes": ["BoltzTraP2 interpolated the bands from 836 irreducible k-points. The sums over the Fermi surface are at 300 K, without spin–orbit coupling. The plasma frequency is Drude's, unscreened. All electrons are taken to have one mean free path λ, which isn't calculated. Correlations that make electrons heavier are left out."], "values": {"plasma_frequency_eV": 2.25, "rms_fermi_velocity_1e5_m_per_s": 2.6, "resistivity_times_mean_free_path_1e-16_ohm_m2": 27.7, "lowest_plasma_frequency_eV": 1.72, "highest_plasma_frequency_eV": 2.48, "resistivity_times_mean_free_path_along_best_axis_1e-16_ohm_m2": 22.5, "resistivity_times_mean_free_path_along_worst_axis_1e-16_ohm_m2": 45.2}, "structure": {"cell": {"a": 4.192, "b": 11.025, "c": 13.549}, "sites": [["La", "4c", 0, 0.0247, 0.25], ["La", "8f", 0, 0.2656, 0.6046], ["Ir", "4a", 0, 0, 0], ["Ir", "4c", 0, 0.3258, 0.25], ["Si", "8f", 0, 0.4445, 0.0858]], "relaxed_in": "r²SCAN", "starting_structure": "a guess, made by putting other elements into another crystal's structure, and relaxing or resizing it with learned potentials"}, "ground_state": {"method": "r²SCAN", "program": "dft", "energy_above_hull_meV_per_atom": 26, "magnetic_order": "none"}, "notes_on_the_results": {"notes": ["The plasma frequency is 2.48 eV along c, 2.47 along a and 1.72 along b, with a root mean square of 2.25. On their own k-mesh, these sums have 0.64 states per eV and atom at the Fermi level.", "The resistivity times λ is 22.5 × 10⁻¹⁶ Ω m² along c, 24.0 along a and 45.2 along b, with a harmonic mean of 27.7."]}, "run_times": {"this_property": ["r²SCAN single point with band energies, 7 runs (14 atoms, 180 k-points): from 14 s (bands at 60 k-points) to 59 s (bands at 836 k-points) on 16 vCPUs (AMD EPYC), summing to 3.8 min.", "BoltzTraP2, band interpolation and Boltzmann transport, 4 runs (14 atoms): from 3 s (8 bands, 60 irreducible k-points) to 6 s (9 bands, 836 irreducible k-points) on 4 vCPUs (AMD EPYC), summing to 17 s.", "Together these used 62 vCPU-minutes."]}}